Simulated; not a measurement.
{"series": "Reactions with CH3 in the gas: abstraction, at a precursor's H", "what_changes": "the precursor, which may be a fragment of one or the product of its earlier exchanges, and may never have been made", "about": "These values are gathered from the members' own records, and the series may have further members that aren't given here. A pair of members is compared in the methods that have both. The methods disagree on it if two put it in opposite orders, each by more than any stated margin, and it's otherwise too close to tell if one is within that margin. Signs are counted likewise. A percentage is null where the mean size is within the margin. Agreement between methods doesn't show that they're right.", "quantities": [{"quantity": "the reaction's enthalpy at 298 K, in kJ/mol", "methods_and_checks": ["Single points in def2-TZVPD in PySCF, on ωB97X-D3(BJ) structures (or in a few cases ωB97X-V's) that the learned potential OrbMol-v2 proposed, with harmonic thermal terms. Each is one reaction of free molecules in the gas, which was listed by rule, and the pair may react faster in another way. Against measurements on small molecules, ωB97M-V missed three of our five marks. Its reaction enthalpies are off by 7 kJ/mol on average (8%) in 27 cases with no transition metal, which passed, and by 20 (24%) in 14 with one, which missed. Its 16 rates of abstraction are off threefold on average, which passed. Its 12 other rates are off twentyfold, and their changes between like cases by 106%, which missed. The worst are its only two of transition metals: Ti(NMe2)4 with NH3 is ten million times too slow, for no known reason, and Fe(CO)4 with H2, which changes spin, 20,000 times too fast. Its 20 activation energies are off by 7 kJ/mol (42%), which missed. In that order CCSD(T), which lacks that Ti case, is off by 6%, 16%, elevenfold, eightfold and 21%. Four more cases have no calculated rate. Nearly all the rates are of silanes and germanes, and none is of Mo, W, Ru, Rh or Ir, nor of an exchange between centres, a silylation, an addition to an oxo or a transfer of O."], "members": [{"member": "AlH(CH3)2 + CH3 → Al(CH3)2 + CH4", "ωB97M-V": -75.3, "PW6B95-D3(BJ)": -89.1, "PBE0-D3(BJ)": -90.1, "r²SCAN-D4": -79.0}, {"member": "CoH(PF3)4 + CH3 → Co(PF3)4 + CH4", "ωB97M-V": -158.0, "PW6B95-D3(BJ)": -167.6, "PBE0-D3(BJ)": -153.6, "r²SCAN-D4": -122.1}, {"member": "GeH4 + CH3 → GeH3 + CH4", "ωB97M-V": -84.0, "PW6B95-D3(BJ)": -84.4, "PBE0-D3(BJ)": -81.7, "r²SCAN-D4": -73.3}, {"member": "IrH(CO)4 + CH3 → Ir(CO)4 + CH4", "note": "Its own record has doubts.", "ωB97M-V": -126.1, "PW6B95-D3(BJ)": -145.6, "PBE0-D3(BJ)": -135.1, "r²SCAN-D4": -126.9}, {"member": "IrH(PF3)4 + CH3 → Ir(PF3)4 + CH4", "note": "Its own record has doubts.", "ωB97M-V": -87.1, "PW6B95-D3(BJ)": -103.7, "PBE0-D3(BJ)": -91.4, "r²SCAN-D4": -86.0}, {"member": "MoH2(EtCp)2 + CH3 → MoH(EtCp)2 + CH4 (EtCp is ethylcyclopentadienyl, C7H9)", "ωB97M-V": -163.0, "PW6B95-D3(BJ)": -161.3, "PBE0-D3(BJ)": -155.6, "r²SCAN-D4": -140.5}, {"member": "MoH2Cp2 + CH3 → MoHCp2 + CH4 (Cp is cyclopentadienyl, C5H5)", "ωB97M-V": -162.1, "PW6B95-D3(BJ)": -160.4, "PBE0-D3(BJ)": -155.0, "r²SCAN-D4": -139.5}, {"member": "MoHCp(CO)3 + CH3 → MoCp(CO)3 + CH4 (Cp is cyclopentadienyl, C5H5)", "note": "Its own record has doubts.", "ωB97M-V": -154.7, "PW6B95-D3(BJ)": -157.9, "PBE0-D3(BJ)": -148.2, "r²SCAN-D4": -138.9}, {"member": "NbH3Cp2 + CH3 → NbH2Cp2 + CH4 (Cp is cyclopentadienyl, C5H5)", "ωB97M-V": -189.9, "PW6B95-D3(BJ)": -185.8, "PBE0-D3(BJ)": -179.6, "r²SCAN-D4": -166.8}, {"member": "RhH(CO)4 + CH3 → Rh(CO)4 + CH4", "note": "Its own record has doubts.", "ωB97M-V": -150.7, "PW6B95-D3(BJ)": -166.4, "PBE0-D3(BJ)": -155.5, "r²SCAN-D4": -141.4}, {"member": "RhH(PF3)4 + CH3 → Rh(PF3)4 + CH4", "ωB97M-V": -120.2, "PW6B95-D3(BJ)": -130.2, "PBE0-D3(BJ)": -117.5, "r²SCAN-D4": -105.6}, {"member": "RuH2(PF3)4 + CH3 → RuH(PF3)4 + CH4", "note": "Its own record has doubts.", "ωB97M-V": -113.5, "PW6B95-D3(BJ)": -128.0, "PBE0-D3(BJ)": -119.8, "r²SCAN-D4": -106.9}, {"member": "SiH(CH3)3 + CH3 → Si(CH3)3 + CH4", "ωB97M-V": -39.0, "PW6B95-D3(BJ)": -50.3, "PBE0-D3(BJ)": -51.4, "r²SCAN-D4": -42.8}, {"member": "SiH(N(CH3)2)3 + CH3 → Si(N(CH3)2)3 + CH4", "ωB97M-V": -37.8, "PW6B95-D3(BJ)": -52.4, "PBE0-D3(BJ)": -51.7, "r²SCAN-D4": -47.1}, {"member": "SiH2Cl2 + CH3 → SiHCl2 + CH4", "ωB97M-V": -52.9, "PW6B95-D3(BJ)": -63.9, "PBE0-D3(BJ)": -62.8, "r²SCAN-D4": -55.7}, {"member": "SiH2I2 + CH3 → SiHI2 + CH4", "ωB97M-V": -72.0, "PW6B95-D3(BJ)": -85.1, "PBE0-D3(BJ)": -82.1, "r²SCAN-D4": -75.4}, {"member": "SiH3N(CH3)2 + CH3 → SiH2N(CH3)2 + CH4", "ωB97M-V": -63.9, "PW6B95-D3(BJ)": -75.0, "PBE0-D3(BJ)": -74.1, "r²SCAN-D4": -67.2}, {"member": "SiHCl3 + CH3 → SiCl3 + CH4", "ωB97M-V": -50.5, "PW6B95-D3(BJ)": -63.2, "PBE0-D3(BJ)": -61.4, "r²SCAN-D4": -55.0}, {"member": "TaH3Cp2 + CH3 → TaH2Cp2 + CH4 (Cp is cyclopentadienyl, C5H5)", "note": "Its own record has doubts.", "ωB97M-V": -179.7, "PW6B95-D3(BJ)": -176.1, "PBE0-D3(BJ)": -171.0, "r²SCAN-D4": -159.8}, {"member": "WH2Cp2 + CH3 → WHCp2 + CH4 (Cp is cyclopentadienyl, C5H5)", "note": "Its own record has doubts.", "ωB97M-V": -136.0, "PW6B95-D3(BJ)": -134.0, "PBE0-D3(BJ)": -130.1, "r²SCAN-D4": -119.0}], "agreement": {"margin": 4.0, "all methods": {"on_each_member's_sign": {"agree": 20, "disagree": 0}, "on_each_pair's_order": {"agree": 168, "disagree": 9, "too_close_to_tell": 13}}, "PW6B95-D3(BJ) against ωB97M-V": {"on_each_member's_sign": {"agree": 20, "disagree": 0}, "on_each_pair's_order": {"agree": 171, "disagree": 6, "too_close_to_tell": 13}, "mean_difference": -8.2, "mean_absolute_difference_as_percent_of_the_mean_size": 8.6, "mean_absolute_difference_in_changes_between_members_as_percent_of_their_mean_size": 15.0}, "PBE0-D3(BJ) against ωB97M-V": {"on_each_member's_sign": {"agree": 20, "disagree": 0}, "on_each_pair's_order": {"agree": 173, "disagree": 2, "too_close_to_tell": 15}, "mean_difference": -2.56, "mean_absolute_difference_as_percent_of_the_mean_size": 7.3, "mean_absolute_difference_in_changes_between_members_as_percent_of_their_mean_size": 17.2}, "r²SCAN-D4 against ωB97M-V": {"on_each_member's_sign": {"agree": 20, "disagree": 0}, "on_each_pair's_order": {"agree": 172, "disagree": 4, "too_close_to_tell": 14}, "mean_difference": 8.37, "mean_absolute_difference_as_percent_of_the_mean_size": 10.4, "mean_absolute_difference_in_changes_between_members_as_percent_of_their_mean_size": 24.8}}}, {"quantity": "the enthalpy of the fastest path's highest saddle over the free reactants at 298 K, in kJ/mol", "methods_and_checks": ["Single points in def2-TZVPD in PySCF, on ωB97X-D3(BJ) structures (or in a few cases ωB97X-V's) that the learned potential OrbMol-v2 proposed, with harmonic thermal terms. Each is one reaction of free molecules in the gas, which was listed by rule, and the pair may react faster in another way. Against measurements on small molecules, ωB97M-V missed three of our five marks. Its reaction enthalpies are off by 7 kJ/mol on average (8%) in 27 cases with no transition metal, which passed, and by 20 (24%) in 14 with one, which missed. Its 16 rates of abstraction are off threefold on average, which passed. Its 12 other rates are off twentyfold, and their changes between like cases by 106%, which missed. The worst are its only two of transition metals: Ti(NMe2)4 with NH3 is ten million times too slow, for no known reason, and Fe(CO)4 with H2, which changes spin, 20,000 times too fast. Its 20 activation energies are off by 7 kJ/mol (42%), which missed. In that order CCSD(T), which lacks that Ti case, is off by 6%, 16%, elevenfold, eightfold and 21%. Four more cases have no calculated rate. Nearly all the rates are of silanes and germanes, and none is of Mo, W, Ru, Rh or Ir, nor of an exchange between centres, a silylation, an addition to an oxo or a transfer of O."], "members": [{"member": "AlH(CH3)2 + CH3 → Al(CH3)2 + CH4", "ωB97M-V": 9.4, "PW6B95-D3(BJ)": -1.4, "PBE0-D3(BJ)": -9.9, "r²SCAN-D4": -6.7}, {"member": "GeH4 + CH3 → GeH3 + CH4", "ωB97M-V": 20.2, "PW6B95-D3(BJ)": 11.0, "PBE0-D3(BJ)": 7.6, "r²SCAN-D4": 10.2}, {"member": "IrH(CO)4 + CH3 → Ir(CO)4 + CH4", "note": "Its own record has doubts.", "ωB97M-V": 6.2, "PW6B95-D3(BJ)": -0.4, "PBE0-D3(BJ)": -4.1, "r²SCAN-D4": -4.1}, {"member": "IrH(PF3)4 + CH3 → Ir(PF3)4 + CH4", "note": "Its own record has doubts.", "ωB97M-V": -0.2, "PW6B95-D3(BJ)": -6.4, "PBE0-D3(BJ)": -10.3, "r²SCAN-D4": -8.4}, {"member": "MoH2(EtCp)2 + CH3 → MoH(EtCp)2 + CH4 (EtCp is ethylcyclopentadienyl, C7H9)", "ωB97M-V": 3.6, "PW6B95-D3(BJ)": -1.6, "PBE0-D3(BJ)": -2.6, "r²SCAN-D4": -0.8}, {"member": "MoH2Cp2 + CH3 → MoHCp2 + CH4 (Cp is cyclopentadienyl, C5H5)", "ωB97M-V": 5.7, "PW6B95-D3(BJ)": 0.8, "PBE0-D3(BJ)": -0.9, "r²SCAN-D4": 0.6}, {"member": "MoHCp(CO)3 + CH3 → MoCp(CO)3 + CH4 (Cp is cyclopentadienyl, C5H5)", "note": "Its own record has doubts.", "ωB97M-V": 1.3, "PW6B95-D3(BJ)": -3.1, "PBE0-D3(BJ)": -6.6, "r²SCAN-D4": -6.3}, {"member": "NbH3Cp2 + CH3 → NbH2Cp2 + CH4 (Cp is cyclopentadienyl, C5H5)", "ωB97M-V": 4.4, "PW6B95-D3(BJ)": -0.4, "PBE0-D3(BJ)": -2.4, "r²SCAN-D4": -0.8}, {"member": "RhH(CO)4 + CH3 → Rh(CO)4 + CH4", "note": "Its own record has doubts.", "ωB97M-V": 0.9, "PW6B95-D3(BJ)": -3.4, "PBE0-D3(BJ)": -6.3, "r²SCAN-D4": -6.8}, {"member": "RuH2(PF3)4 + CH3 → RuH(PF3)4 + CH4", "note": "Its own record has doubts.", "ωB97M-V": 1.1, "PW6B95-D3(BJ)": -4.6, "PBE0-D3(BJ)": -7.0, "r²SCAN-D4": -5.5}, {"member": "SiH(CH3)3 + CH3 → Si(CH3)3 + CH4", "ωB97M-V": 37.6, "PW6B95-D3(BJ)": 25.3, "PBE0-D3(BJ)": 20.1, "r²SCAN-D4": 24.7}, {"member": "SiH(N(CH3)2)3 + CH3 → Si(N(CH3)2)3 + CH4", "ωB97M-V": 37.7, "PW6B95-D3(BJ)": 23.8, "PBE0-D3(BJ)": 19.1, "r²SCAN-D4": 22.2}, {"member": "SiH2Cl2 + CH3 → SiHCl2 + CH4", "ωB97M-V": 26.6, "PW6B95-D3(BJ)": 15.1, "PBE0-D3(BJ)": 10.1, "r²SCAN-D4": 13.9}, {"member": "SiH2I2 + CH3 → SiHI2 + CH4", "ωB97M-V": 18.2, "PW6B95-D3(BJ)": 6.9, "PBE0-D3(BJ)": 2.4, "r²SCAN-D4": 5.4}, {"member": "SiH3N(CH3)2 + CH3 → SiH2N(CH3)2 + CH4", "ωB97M-V": 31.5, "PW6B95-D3(BJ)": 19.0, "PBE0-D3(BJ)": 14.3, "r²SCAN-D4": 17.4}, {"member": "SiHCl3 + CH3 → SiCl3 + CH4", "ωB97M-V": 23.6, "PW6B95-D3(BJ)": 11.7, "PBE0-D3(BJ)": 6.8, "r²SCAN-D4": 10.4}, {"member": "TaH3Cp2 + CH3 → TaH2Cp2 + CH4 (Cp is cyclopentadienyl, C5H5)", "note": "Its own record has doubts.", "ωB97M-V": 6.5, "PW6B95-D3(BJ)": 0.9, "PBE0-D3(BJ)": -1.2, "r²SCAN-D4": 0.5}, {"member": "WH2Cp2 + CH3 → WHCp2 + CH4 (Cp is cyclopentadienyl, C5H5)", "note": "Its own record has doubts.", "ωB97M-V": 9.2, "PW6B95-D3(BJ)": 3.2, "PBE0-D3(BJ)": 1.2, "r²SCAN-D4": 2.9}], "agreement": {"margin": 4.0, "all methods": {"on_each_member's_sign": {"agree": 6, "disagree": 2, "too_close_to_tell": 10}, "on_each_pair's_order": {"agree": 101, "disagree": 2, "too_close_to_tell": 50}}, "PW6B95-D3(BJ) against ωB97M-V": {"on_each_member's_sign": {"agree": 7, "disagree": 0, "too_close_to_tell": 11}, "on_each_pair's_order": {"agree": 107, "disagree": 0, "too_close_to_tell": 46}, "mean_difference": -8.17, "mean_absolute_difference_as_percent_of_the_mean_size": 60.3, "mean_absolute_difference_in_changes_between_members_as_percent_of_their_mean_size": 26.5}, "PBE0-D3(BJ) against ωB97M-V": {"on_each_member's_sign": {"agree": 6, "disagree": 2, "too_close_to_tell": 10}, "on_each_pair's_order": {"agree": 104, "disagree": 2, "too_close_to_tell": 47}, "mean_difference": -11.8, "mean_absolute_difference_as_percent_of_the_mean_size": 87.4, "mean_absolute_difference_in_changes_between_members_as_percent_of_their_mean_size": 37.9}, "r²SCAN-D4 against ωB97M-V": {"on_each_member's_sign": {"agree": 7, "disagree": 2, "too_close_to_tell": 9}, "on_each_pair's_order": {"agree": 105, "disagree": 2, "too_close_to_tell": 46}, "mean_difference": -9.71, "mean_absolute_difference_as_percent_of_the_mean_size": 71.6, "mean_absolute_difference_in_changes_between_members_as_percent_of_their_mean_size": 30.8}}}]}